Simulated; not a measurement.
{"formula": "IrAgB", "space_group": "Fdd2", "property": "orbital make-up of the electronic states", "method": {"name": "r²SCAN, with Löwdin's projections of the states", "program": "our DFT code", "known_error": "In our tests on 61 crystals, our DFT code and VASP agreed within 0.05 eV on a centre and 1 point on a share nine times in ten, but another choice of orbitals often changes a share by 10 to 60% of itself, and typically moves a centre by 0.1 eV, or by 0.3 for an early metal's d and 0.7 for a metal's p."}, "notes": ["Our DFT code projects the states on free atoms' orbitals, made orthogonal by Löwdin's method, and our own script averages over energy, so counts and shares are approximate.", "A shell's centre is the mean energy of the middle 80% of its filled states, over all its element's atoms, and its marks are the means around their 10% and 90% points. Its count includes its share of the bonds, so a formally empty shell has one too.", "Energies are from the Fermi level, and states are counted down to −12 eV, or −17 for B 2p. A shell may have gaps between its marks, so its centre is a mean and needn't be a level. Weight in a distant band can pull a mark far out, and the centre too.", "Densities of states are of both spins, and are converged to about 5%, except beside narrow peaks and in dips. Those at the Fermi level are averaged over about 0.1 eV, so beside a steep edge they take in its tail.", "The rest of the states lies in shells that aren't named, such as most elements' outer s, or in no orbital, as between the atoms. Most metals' empty p shells aren't projected on, so their neighbours' counts and shares take in part of that weight.", "These states are calculated without spin–orbit coupling, which would split Ir 5d."], "values": {"filled_shells": {"Ir 5d": {"electrons_per_atom": 7.9, "centre_eV": -3.8, "lower_mark_eV": -7.1, "upper_mark_eV": -1.4}, "Ag 4d": {"electrons_per_atom": 9.8, "centre_eV": -5.06, "lower_mark_eV": -6.5, "upper_mark_eV": -3.2}, "B 2p": {"electrons_per_atom": 2.6, "centre_eV": -4.99, "lower_mark_eV": -7.4, "upper_mark_eV": -1.8}}, "states_at_the_fermi_level_per_eV_per_atom": 0.17, "mean_states_per_eV_per_atom_in_ranges_from_the_fermi_level": {"−1.5 to 0 eV": 0.32, "−0.3 to 0 eV": 0.24, "0 to 0.3 eV": 0.15, "0 to 1.5 eV": 0.23}, "shares_at_the_fermi_level_percent": {"Ir 5d": 46, "B 2p": 24, "Ag 4d": 7, "the rest": 23}, "states_at_the_fermi_level_per_eV_per_atom_of_its_element": {"Ir 5d": 0.23, "Ag 4d": 0.034, "B 2p": 0.12}}, "structure": {"cell": {"a": 9.22, "b": 10.322, "c": 6.638}, "sites": [["Ir", "16b", 0.0035, 0.1352, 0], ["Ag", "16b", 0.1024, 0.1137, 0.6073], ["B", "16b", 0.0744, 0.2455, 0.2559]], "relaxed_in": "r²SCAN", "starting_structure": "a guess, made by putting other elements into another crystal's structure, and relaxing or resizing it with learned potentials"}, "ground_state": {"method": "r²SCAN", "program": "our DFT code", "energy_above_hull_meV_per_atom": 39, "magnetic_order": "none"}, "notes_on_the_results": {"notes": ["Within 1.5 eV of the Fermi level the density of states, per eV and atom and averaged over about 0.1 eV, is highest (0.48) at the lower end of that range. Within 1.5 eV of the Fermi level it is lowest (0.15) at +0.05 eV."]}, "run_times": {"this_property": ["Our DFT code, r²SCAN single point with density of states (12 atoms, 8×8×8 k-mesh, 14×14×14 k-mesh for the density of states): 55 s on 16 vCPUs (AMD EPYC)."]}}